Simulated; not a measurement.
{"reaction": "VOCl3 + SiH4 → VO(SiH3)Cl2 + HCl", "what": "Silylation in the gas: the SiH3 of SiH4 takes the place of Cl on V, and that leaves with its H.", "about": "One reaction of two uncharged molecules in the gas. The first is a precursor for atomic layer or chemical vapour deposition, a fragment of one or the product of its earlier exchanges, and the other a co-reactant, etchant, by-product or radical that it may meet. Such reactions run where doses overlap, and are only analogues of those on a surface. The reaction was listed by rule, so the same pair may react faster in another way, and its molecules may never have been made. Each is taken as a monomer, though some, such as BH3 and many of Al's, dimerise. Formulas show which atoms are joined, and no multiple bonds.", "method": {"program": "PySCF 2.15.1, in Gaussian basis sets with density fitting. Elements beyond Kr have scalar-relativistic core potentials, and lighter ones no relativity.", "search": "The learned potential OrbMol-v2 searched each molecule's shapes, conformers and spins. It sought the path from random guesses with the bonds half made, and by drawing the free molecules together, and followed each saddle down on both sides. Isomers of one complex are taken to interconvert freely.", "structures": "The lowest few forms of each molecule and the lowest path's saddles were relaxed in ωB97X-D3(BJ), in def2-TZVP with def2-SVP on C and H. So were that path's intermediates, and the reactants' complex and the deepest one where the potential binds them by over 34 kJ/mol, in one whole spin. That functional also gave the harmonic vibrations (by finite differences), the dipoles, the Mayer bond orders and the Hirshfeld charges, whose free atoms are spherical, spin-restricted Hartree–Fock ones.", "energies": "Single points on those structures in def2-TZVPD, with no counterpoise correction. ωB97M-V is the main method, and each molecule has the spin that is lowest in it. Open shells are unrestricted, and so is a singlet saddle, pair's complex or molecule with a partly filled d shell, where ωB97X-D3(BJ) finds that lower. Those states were tested for stability only in that functional, from which the others start. The d⁰ molecules of Cr, Ru and Os were tested too, unless a doubt says otherwise, but are taken as open shells only where all four functionals prefer that by 8 kJ/mol or more, since exact exchange favours it. Other singlet molecules are restricted and untested. r²SCAN has no exact exchange, and usually puts barriers too low. Spin–orbit coupling is left out, but for the levels of free O, OH and halogen atoms, which are from separate first-order PBE0 runs in our DFT code.", "CCSD(T)": "On restricted Hartree–Fock orbitals with a frozen core, in def2-TZVPP, plus MP2's change on going to def2-QZVPP. It isn't extrapolated to a complete basis. Transition metals' outer s and p shells, and the d shells of Ga to Br and In to I, are correlated in these valence bases with no counterpoise correction, which overbinds their saddles and complexes (by up to 26 kJ/mol, or 39%, in a few tests in MP2).", "thermal_terms": "Ideal gases at 1 bar, of rigid rotors with unscaled harmonic vibrations, each in one conformer. The entropy of modes under about 100 cm⁻¹ is damped by Grimme's formula. All the methods share these terms.", "rates": "Transition-state theory from the free reactants over each saddle, with Eckart's tunnelling. That is in series with their meeting, as hard spheres 5 Å across, and with the products' parting, by detailed balance with such a meeting (or for a single product, with its falling apart at kT/h). They're forward rates, in the limit of high pressure, with any complex in a steady state. An error of 10 kJ/mol changes one eightfold at 300 °C. The shared entropies' error can be tenfold too, and isn't in the spread."}, "known_errors": ["Against measurements on small molecules, ωB97M-V missed three of our five marks. Its reaction enthalpies are off by 7 kJ/mol on average (8%) in 27 cases with no transition metal, which passed, and by 20 (24%) in 14 with one, which missed. Its 16 rates of abstraction are off threefold on average, which passed. Its 12 other rates are off twentyfold, and their changes between like cases by 106%, which missed. The worst are its only two of transition metals: Ti(NMe2)4 with NH3 is ten million times too slow, for no known reason, and Fe(CO)4 with H2, which changes spin, 20,000 times too fast. Its 20 activation energies are off by 7 kJ/mol (42%), which missed. In that order CCSD(T), which lacks that Ti case, is off by 6%, 16%, elevenfold, eightfold and 21%. Four more cases have no calculated rate. Nearly all the rates are of silanes and germanes, and none is of Mo, W, Ru, Rh or Ir, nor of an exchange between centres, a silylation, an addition to an oxo or a transfer of O.", "In 47 random cases with a rate, most of them small, a separate search from other random starts gave one over ten times higher in 1 (2%), by 300,000 times, and over ten times lower in 2.", "DFT refines only the potential's lowest saddle for a stage, unless that fails. "], "molecules": {"VOCl3": {"spin": "singlet", "reacting_bonds": ["V–Cl 2.12 Å, order 1.12"], "charges_e": ["V +0.45"], "dipole_D": 0.34, "symmetry_number": 3}, "SiH4": {"spin": "singlet", "reacting_bonds": ["H–Si 1.48 Å, order 0.96"], "dipole_D": 0.0, "symmetry_number": 12}, "VO(SiH3)Cl2": {"spin": "singlet", "reacting_bonds": ["V–Si 2.45 Å, order 0.90"], "charges_e": ["V +0.38"], "dipole_D": 1.19, "symmetry_number": 1}, "HCl": {"spin": "singlet", "reacting_bonds": ["H–Cl 1.28 Å, order 0.99"], "dipole_D": 1.26, "symmetry_number": 1}}, "reaction_enthalpy_at_298_K_kJ_mol": {"ωB97M-V": 85.7, "PW6B95-D3(BJ)": 98.9, "PBE0-D3(BJ)": 98.4, "r²SCAN-D4": 125.1, "CCSD(T)": 93.4, "range": "39.4 kJ/mol, 39% of their mean size", "signs": "agree"}, "of_which_zero_point_kJ_mol": -3.4, "reaction_entropy_at_298_K_J_mol_K": 22.0, "ωB97M-V_reaction_free_energy_at_1_bar_kJ_mol": {"100 °C": 77.8, "200 °C": 76.0, "300 °C": 74.0, "400 °C": 71.9}, "paths": [{"whole_spin": "singlet", "tries": 192, "path": "The lowest found. A lower one may exist.", "stages": [{"saddle_between": "the reactants' complex and the products' complex, by descents in DFT", "imaginary_mode_cm-1": "501i", "enthalpy_over_the_free_reactants_at_298_K_kJ_mol": {"ωB97M-V": 153.2, "PW6B95-D3(BJ)": 150.2, "PBE0-D3(BJ)": 139.2, "r²SCAN-D4": 152.6, "CCSD(T)": 153.3, "range": "14.1 kJ/mol, 9% of their mean size", "signs": "agree"}, "of_which_zero_point_kJ_mol": -1.5, "entropy_at_298_K_J_mol_K": -132.5, "parting": ["V–Cl 2.45 Å, order 0.60", "H–Si 1.94 Å, order 0.17"], "forming": ["V–Si 2.63 Å, order 0.73", "H–Cl 1.42 Å, order 0.58"], "other_bonds_between_the_two": ["V–H 1.96 Å, order 0.17", "Cl–Si 2.81 Å, order 0.16"], "charge_on_the_first_reactants_atoms_e": -0.13, "structure_Å": "V 0.00 0.00 0.00; Cl -0.04 -1.24 1.79; Cl 1.40 0.73 -1.87; Cl 0.20 2.03 0.79; O -1.31 -0.27 -0.75; Si 1.07 -2.33 -0.56; H 1.26 -0.59 -1.38; H -0.08 -3.25 -0.42; H 2.19 -2.60 0.37; H 1.59 -2.45 -1.95"}]}], "rates": {"°C": [100, 200, 300, 400], "log10_rate_constant_cm3_per_molecule_and_s": {"ωB97M-V": [-34.7, -30.0, -26.9, -24.7], "PW6B95-D3(BJ)": [-34.3, -29.7, -26.6, -24.5], "PBE0-D3(BJ)": [-32.8, -28.5, -25.6, -23.6], "r²SCAN-D4": [-34.6, -30.0, -26.9, -24.6], "CCSD(T)": [-34.7, -30.0, -26.9, -24.7], "range": [1.9, 1.5, 1.3, 1.1]}, "ωB97M-V_log10_chance_per_collision": [-25.4, -20.7, -17.6, -15.4], "ωB97M-V_limited_at_300_°C_by": "a saddle", "ωB97M-V_tunnelling_factor_at_the_highest_saddle": [1.2, 1.1, 1.1, 1.1]}, "doubts": ["Some of these results are doubtful; see the notes after them."], "notes_on_the_results": {"doubts": ["In ωB97X-D3(BJ) VO(SiH3)Cl2 has a singlet form at least 83 kJ/mol lower, in which a new O–Si bond has formed, so it may not last."]}, "run_times": ["search over shapes, conformers and spins, with the learned potential OrbMol-v2, 4 runs (2 to 8 atoms): 10 to 25 s each on 4 vCPUs (AMD EPYC, Intel Xeon).", "ωB97X-D3(BJ) relaxations and vibrations, and single points in four functionals, in PySCF, 2 runs (5 to 8 atoms): 162 to 304 s each on 8 vCPUs (AMD EPYC).", "ωB97X-D3(BJ) relaxations and vibrations, and single points in four functionals, in PySCF, 2 runs (2 to 5 atoms): 8 to 24 s each on 4 vCPUs (AMD EPYC).", "search for a reaction's path, with the learned potential OrbMol-v2, 2 runs (10 atoms): 233 to 381 s each on 16 vCPUs (AMD EPYC).", "ωB97X-D3(BJ) saddle search and vibrations, and single points in four functionals, in PySCF (10 atoms): 2,197 s on 8 vCPUs (AMD EPYC).", "CCSD(T) in a triple-zeta basis, and MP2 in that and a quadruple-zeta one, in PySCF (10 atoms): 1,868 s on 16 vCPUs (Intel Xeon).", "CCSD(T) in a triple-zeta basis, and MP2 in that and a quadruple-zeta one, in PySCF, 2 runs (5 to 8 atoms): 396 to 873 s each on 8 vCPUs (AMD EPYC).", "CCSD(T) in a triple-zeta basis, and MP2 in that and a quadruple-zeta one, in PySCF, 2 runs (2 to 5 atoms): 4 to 38 s each on 4 vCPUs (AMD EPYC)."]}